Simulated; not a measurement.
{"what": "One Ar atom of 25 eV hits Si(100)-(2×1), with one H on each dimer atom, along the normal, as an ion from a plasma would", "aimed_at": "point 1 of an evenly scattered sequence", "series": "Other records change one of the energy, the projectile, the angle, the aim and the surface.", "method": "Born–Oppenheimer dynamics on r²SCAN forces from plane-wave PAW DFT in VASP, at a cutoff of 400 eV, with the PAW files Si_GW, H_GW and Ar_GW, the Γ point, Gaussian smearing of 0.08 eV and no dipole correction. Our script moved the atoms by velocity Verlet, with a varying time step. The slab was relaxed in r²SCAN, to forces of 0.04 eV/Å, and starts at rest, with no thermal or zero-point motion. The Ar arrives as a neutral atom with 25 eV far from the surface, and stands for an ion that has been neutralised on its way in. The atoms at the slab's back are on weak springs, with friction and a mass of at least 16 daltons, so that they take up the shock as a deep solid would. Atoms over 6.1 Å to the side of the first contact have a weaker friction, which takes up what would have spread sideways, unless the projectile has touched them or they're off their sites. Spin-polarised states are tried as atoms come loose. They're also tried every 70 steps while a bond is broken. If a trial's state is lower, and the atom or group that gains the moment is loose, that gets the difference back as motion, having been pulled back by too high a state. Otherwise the difference is lost. Whatever comes clear of the slab is taken out of the cell, and its energy is corrected for the rest of its way by calculating it and the slab apart. The run ends 60 fs after the last atom had 1 eV or was on its way out, or at a limit of time or steps. It goes on for up to 510 fs after the hardest collision while a halogen, or a projectile heavier than He, is driven in and most of the energy is potential, since it may then rebound. If a bond has changed, an atom other than H is over 2 Å from its place, or the slab has gained or lost an atom, it's then relaxed with its back held, which is a sudden quench.", "surface": "The slab was cut from the bulk crystal, with 7 atomic layers and an H-capped back. The lowest 2 layers and their H are held. This is the flat monohydride, whereas a wafer that was last cleaned in HF is rougher and richer in H. For this impact it was repeated sideways, to 2 times the area and thickened by 2.7 Å of its crystal. The cell is Si₁₄₄H₄₈, over 236 Å², and 13.1 Å thick. Here only 64 atoms count as its back, and the rest are free.", "known_errors": "This is one trajectory, and no yield or mean. The first collision changes smoothly with the aim and the energy, but what leaves and what damage stays can change wholly with a shift of a few tenths of an Å, as a real surface's vibrations would bring. The surface is undamaged, where one under a plasma is soon disordered. The electrons stay in their ground state, so an ion's neutralisation energy and any heating of the electrons are left out. Along the part of its path that lies no more than 1 Å outside the slab, Lindhard and Scharff's formula puts the projectile's loss to them at 1.3 eV (5% of its energy), which is only a rough guide for so slow an atom. The usual cells' sizes and frictions were tested with the learned potential NEP89 and a ZBL repulsion, on 780 impacts of Ar at 25 to 75 eV on 13 surfaces, against cells of about 800 to 1,500 atoms, which for the amorphous ones were wider but no deeper. The projectile's fate was the same in 97%, and the energy that it kept differed by a mean 0.4% of the impact's. Where either cell lost an atom off its top, both lost as many in about 70%. The counts of broken bonds differed by 28% of their mean. This sort of impact hasn't been checked against measurements.", "depths": "Depths count down from the host's top, which is the highest atom of its own elements in the slab at rest, outside any loose molecule, and are negative above that. Bonds are judged by distance.", "first_atoms_near_the_line_of_flight_in_r²SCAN": [{"atom": "Si", "depth_Å": 1.22, "off_the_line_by_Å": 1.92, "bonded_to": "4 Si", "its_shortest_bond_Å": 2.35}, {"atom": "Si", "depth_Å": 2.45, "off_the_line_by_Å": 0.14, "bonded_to": "4 Si", "its_shortest_bond_Å": 2.38}, {"atom": "Si", "depth_Å": 3.84, "off_the_line_by_Å": 1.84, "bonded_to": "4 Si", "its_shortest_bond_Å": 2.37}, {"atom": "Si", "depth_Å": 6.65, "off_the_line_by_Å": 1.81, "bonded_to": "4 Si", "its_shortest_bond_Å": 2.34}], "outcome_in_r²SCAN": "The Ar hasn't left by the end, when it's 3.4 Å beneath the host's top, with 0.0 eV of kinetic energy. Nothing leaves within 552 fs. The impact reaches the slab's back, so the slab wasn't relaxed.", "the_trajectory_in_r²SCAN": {"fs": 552, "steps": 271, "the_projectile's_greatest_depth_Å": 3.83, "its_closest_approaches_Å": {"H": 2.75, "Si": 1.6}, "falls_to_a_lower_electronic_state": ["0.12 eV at 112 fs", "0.20 eV at 268 fs"], "greatest_kinetic_energy_of_one_of_the_slab's_atoms_eV": {"Si": {"in_the_trajectory": 12.11, "from_a_head-on_collision_of_two_free_atoms": 24.24}, "H": {"in_the_trajectory": 0.07, "from_a_head-on_collision_of_two_free_atoms": 2.4, "note": "This leaves out the H atoms at the slab's back, which were given a mass of 16 daltons."}}, "where_the_energy_is_at_the_end_eV": {"the_motion_of_all_that_left": 0.0, "the_motion_of_all_that_stayed": 2.88, "potential_energy": 10.51, "taken_up_by_friction": 11.35, "lost_in_changes_of_electronic_state": 0.32, "lost_by_the_total's_error": -0.06}, "some_steps": {"columns": ["fs", "the projectile's depth, Å", "its kinetic energy, eV", "its nearest atom, Å", "the slab's kinetic energy, eV", "the potential energy, eV"], "rows": [[1.2, -2.72, 25.02, "H 3.02", 0.0, -0.01], [7.1, -2.07, 24.97, "H 2.81", 0.0, 0.03], [13.0, -1.42, 24.82, "H 2.75", 0.01, 0.2], [19.0, -0.77, 24.19, "Si 2.77", 0.01, 0.85], [25.1, -0.12, 21.94, "Si 2.37", 0.06, 3.06], [31.7, 0.52, 16.28, "Si 1.98", 0.59, 8.21], [40.2, 1.13, 5.22, "Si 1.60", 6.13, 13.77], [42.1, 1.22, 3.12, "Si 1.64", 8.85, 13.11], [166.7, 2.22, 0.07, "Si 3.24", 4.04, 18.51], [292.1, 3.01, 0.14, "Si 2.59", 5.5, 14.06], [417.5, 3.83, 0.03, "Si 2.67", 3.09, 12.4], [542.9, 3.44, 0.01, "Si 2.76", 2.83, 10.66]]}}, "the_hardest_collision": {"about": "The step with the greatest force on the projectile, before anything had left. Its potential energy counts from the slab at rest and the projectile far away, and is a single point in each method on r²SCAN's structures. ", "fs": 40.2, "depth_Å": 1.13, "nearest_atom": "Si", "distance_Å": 1.6, "r²SCAN_force_eV_per_Å": 26.5, "the_projectile's_kinetic_energy_eV": 5.22, "potential_energy_eV": {"r²SCAN": 13.77, "r²SCAN+rVV10": 13.59, "PBEsol": 12.89, "RPBE": 14.29}, "the_methods'_spread": "1.40 eV, which is 6% of the impact's energy"}, "starting_structure": {"about": "36 atoms at and beneath the first contact, relaxed in r²SCAN. All places are in Cartesian Å, with x and y from the aim, and z from the host's top. The line of flight crosses x = y = 0 at z = 3.39.", "cell": [[10.872, 10.872, 0.0], [-10.872, 10.872, 0.0], [0.0, 0.0, 27.1]], "r²SCAN_gap_on_these_k-points_eV": 1.33, "atoms": ["H 2.71 -0.12 1.39", "H -0.01 -2.83 1.39", "H -0.27 2.87 1.40", "H -2.99 0.15 1.40", "Si -0.65 3.24 0.00", "Si -3.37 0.52 0.00", "Si 4.79 -2.19 0.00", "Si 2.07 -4.91 0.00", "Si 3.08 -0.49 -0.01", "Si 0.37 -3.21 -0.01", "Si -2.35 4.94 -0.01", "Si -5.07 2.23 -0.01", "Si -1.58 1.45 -1.21", "Si 1.14 4.17 -1.21", "Si -4.29 -1.27 -1.21", "Si 3.86 -3.98 -1.21", "Si 1.30 -1.42 -1.22", "Si 4.01 1.30 -1.22", "Si -1.42 -4.14 -1.22", "Si -0.14 0.02 -2.45", "Si 2.58 2.73 -2.45", "Si -2.86 -2.70 -2.45", "Si 2.58 -2.71 -2.71", "Si -2.85 2.73 -2.71", "Si 5.30 0.01 -2.71", "Si -0.14 -5.43 -2.71", "Si 1.22 1.37 -3.84", "Si -1.50 -1.35 -3.84", "Si 3.94 -1.35 -4.03", "Si 1.22 -4.07 -4.03", "Si -1.49 4.09 -4.03", "Si -4.21 1.37 -4.03", "Si 2.55 0.04 -5.29", "Si -0.16 -2.68 -5.29", "Si -0.11 2.70 -5.30", "Si -2.82 -0.02 -5.30"]}, "run_times": ["r²SCAN relaxation in VASP (192 atoms): 1,666 s on 32 vCPUs (AMD EPYC).", "single points of a free atom or molecule in VASP, in several spin states (r²SCAN) (1 atoms): 32 s on 16 vCPUs (AMD EPYC).", "a leg of a r²SCAN trajectory in VASP, 6 runs (193 atoms): 5,198 to 8,724 s each on 32 vCPUs (AMD EPYC, Intel Xeon).", "single points in VASP (r²SCAN, r²SCAN+rVV10, PBEsol, RPBE), 2 runs (192 to 193 atoms): 317 to 415 s each on 32 vCPUs (AMD EPYC, Intel Xeon).", "single points of a free atom or molecule in VASP, in several spin states (r²SCAN, r²SCAN+rVV10, PBEsol, RPBE) (1 atoms): 54 s on 16 vCPUs (AMD EPYC).", "r²SCAN single point in VASP, with Bader's charges by critic2 (192 atoms): 299 s on 32 vCPUs (Intel Xeon)."]}